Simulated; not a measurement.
{"reaction": "SiH2Cl2 + HCOOH → SiH2ClOCHO + HCl", "what": "Protolysis in the gas: the HCOO of HCOOH takes the place of Cl on Si, and that leaves with its H.", "about": "One reaction of two uncharged molecules in the gas. The first is a precursor for atomic layer or chemical vapour deposition, a fragment of one or the product of its earlier exchanges, and the other a co-reactant, etchant, by-product or radical that it may meet. Such reactions run where doses overlap, and are only analogues of those on a surface. The reaction was listed by rule, so the same pair may react faster in another way, and its molecules may never have been made. Each is taken as a monomer, though some, such as BH3 and many of Al's, dimerise. Formulas show which atoms are joined, and no multiple bonds.", "method": {"program": "PySCF 2.15.1, in Gaussian basis sets with density fitting. Elements beyond Kr have scalar-relativistic core potentials, and lighter ones no relativity.", "search": "The learned potential OrbMol-v2 searched each molecule's shapes, conformers and spins. It sought the path from random guesses with the bonds half made, and by drawing the free molecules together, and followed each saddle down on both sides. Isomers of one complex are taken to interconvert freely.", "structures": "The lowest few forms of each molecule and the lowest path's saddles were relaxed in ωB97X-D3(BJ), in def2-TZVP with def2-SVP on C and H. So were that path's intermediates, and the reactants' complex and the deepest one where the potential binds them by over 34 kJ/mol, in one whole spin. That functional also gave the harmonic vibrations (by finite differences), the dipoles, the Mayer bond orders and the Hirshfeld charges, whose free atoms are spherical, spin-restricted Hartree–Fock ones.", "energies": "Single points on those structures in def2-TZVPD, with no counterpoise correction. ωB97M-V is the main method, and each molecule has the spin that is lowest in it. Open shells are unrestricted, and so is a singlet saddle, pair's complex or molecule with a partly filled d shell, where ωB97X-D3(BJ) finds that lower. Those states were tested for stability only in that functional, from which the others start. The d⁰ molecules of Cr, Ru and Os were tested too, unless a doubt says otherwise, but are taken as open shells only where all four functionals prefer that by 8 kJ/mol or more, since exact exchange favours it. Other singlet molecules are restricted and untested. r²SCAN has no exact exchange, and usually puts barriers too low. Spin–orbit coupling is left out, but for the levels of free O, OH and halogen atoms, which are from separate first-order PBE0 runs in our DFT code.", "CCSD(T)": "On restricted Hartree–Fock orbitals with a frozen core, in def2-TZVPP, plus MP2's change on going to def2-QZVPP. It isn't extrapolated to a complete basis. Transition metals' outer s and p shells, and the d shells of Ga to Br and In to I, are correlated in these valence bases with no counterpoise correction, which overbinds their saddles and complexes (by up to 26 kJ/mol, or 39%, in a few tests in MP2).", "thermal_terms": "Ideal gases at 1 bar, of rigid rotors with unscaled harmonic vibrations, each in one conformer. The entropy of modes under about 100 cm⁻¹ is damped by Grimme's formula. All the methods share these terms.", "rates": "Transition-state theory from the free reactants over each saddle, with Eckart's tunnelling. That is in series with their meeting, as hard spheres 5 Å across, and with the products' parting, by detailed balance with such a meeting (or for a single product, with its falling apart at kT/h). They're forward rates, in the limit of high pressure, with any complex in a steady state. An error of 10 kJ/mol changes one eightfold at 300 °C. The shared entropies' error can be tenfold too, and isn't in the spread."}, "known_errors": ["Against measurements on small molecules, ωB97M-V missed three of our five marks. Its reaction enthalpies are off by 7 kJ/mol on average (8%) in 27 cases with no transition metal, which passed, and by 20 (24%) in 14 with one, which missed. Its 16 rates of abstraction are off threefold on average, which passed. Its 12 other rates are off twentyfold, and their changes between like cases by 106%, which missed. The worst are its only two of transition metals: Ti(NMe2)4 with NH3 is ten million times too slow, for no known reason, and Fe(CO)4 with H2, which changes spin, 20,000 times too fast. Its 20 activation energies are off by 7 kJ/mol (42%), which missed. In that order CCSD(T), which lacks that Ti case, is off by 6%, 16%, elevenfold, eightfold and 21%. Four more cases have no calculated rate. Nearly all the rates are of silanes and germanes, and none is of Mo, W, Ru, Rh or Ir, nor of an exchange between centres, a silylation, an addition to an oxo or a transfer of O.", "In 47 random cases with a rate, most of them small, a separate search from other random starts gave one over ten times higher in 1 (2%), by 300,000 times, and over ten times lower in 2.", "DFT refines only the potential's lowest saddle for a stage, unless that fails. "], "molecules": {"SiH2Cl2": {"spin": "singlet", "reacting_bonds": ["Si–Cl 2.04 Å, order 1.18"], "charges_e": ["Si +0.35"], "dipole_D": 1.23, "symmetry_number": 2}, "HCOOH": {"spin": "singlet", "reacting_bonds": ["H–O 0.97 Å, order 0.95"], "dipole_D": 1.52, "symmetry_number": 1}, "SiH2ClOCHO": {"spin": "singlet", "reacting_bonds": ["Si–O 1.69 Å, order 0.97; summed over that group's 2 donor atoms, 1.07"], "charges_e": ["Si +0.41"], "dipole_D": 0.79, "symmetry_number": 1}, "HCl": {"spin": "singlet", "reacting_bonds": ["H–Cl 1.28 Å, order 0.99"], "dipole_D": 1.26, "symmetry_number": 1}}, "reaction_enthalpy_at_298_K_kJ_mol": {"ωB97M-V": 4.2, "PW6B95-D3(BJ)": 7.1, "PBE0-D3(BJ)": 11.6, "r²SCAN-D4": 6.9, "CCSD(T)": 1.0, "range": "10.6 kJ/mol, of values near zero", "signs": "too near zero to tell"}, "of_which_zero_point_kJ_mol": -10.6, "reaction_entropy_at_298_K_J_mol_K": -17.5, "ωB97M-V_reaction_free_energy_at_1_bar_kJ_mol": {"100 °C": 10.9, "200 °C": 12.8, "300 °C": 14.6, "400 °C": 16.3}, "paths": [{"whole_spin": "singlet", "tries": 192, "path": "The lowest found. A lower one may exist.", "stages": [{"saddle_between": "the reactants' complex and the products' complex, by descents in DFT", "imaginary_mode_cm-1": "148i", "enthalpy_over_the_free_reactants_at_298_K_kJ_mol": {"ωB97M-V": 60.5, "PW6B95-D3(BJ)": 60.5, "PBE0-D3(BJ)": 55.7, "r²SCAN-D4": 53.7, "CCSD(T)": 68.0, "range": "14.3 kJ/mol, 24% of their mean size", "signs": "agree"}, "of_which_zero_point_kJ_mol": 5.6, "entropy_at_298_K_J_mol_K": -172.3, "parting": ["Si–Cl 2.27 Å, order 0.78", "H–O 1.01 Å, order 0.82"], "forming": ["Si–O 1.91 Å, order 0.58", "H–Cl 1.96 Å, order 0.21"], "charge_on_the_first_reactants_atoms_e": -0.24, "structure_Å": "Cl 0.00 0.00 0.00; Si 0.42 1.42 -1.72; H 1.88 1.47 -1.60; H -0.36 2.41 -0.94; Cl -0.02 2.41 -3.55; O 0.32 -0.15 -2.80; C -0.43 -1.13 -2.91; H -0.35 -1.76 -3.81; O -1.32 -1.51 -2.06; H -1.17 -1.01 -1.20"}]}], "rates": {"°C": [100, 200, 300, 400], "log10_rate_constant_cm3_per_molecule_and_s": {"ωB97M-V": [-23.9, -22.0, -20.7, -19.7], "PW6B95-D3(BJ)": [-23.9, -22.0, -20.6, -19.7], "PBE0-D3(BJ)": [-23.2, -21.4, -20.2, -19.3], "r²SCAN-D4": [-22.9, -21.2, -20.0, -19.2], "CCSD(T)": [-25.0, -22.8, -21.3, -20.3], "range": [2.1, 1.6, 1.3, 1.1]}, "ωB97M-V_log10_chance_per_collision": [-14.5, -12.6, -11.3, -10.4], "ωB97M-V_limited_at_300_°C_by": "a saddle", "ωB97M-V_tunnelling_factor_at_the_highest_saddle": [1.0, 1.0, 1.0, 1.0]}, "run_times": ["search over shapes, conformers and spins, with the learned potential OrbMol-v2, 4 runs (2 to 8 atoms): 10 to 33 s each on 4 vCPUs (AMD EPYC, Intel Xeon).", "ωB97X-D3(BJ) relaxations and vibrations, and single points in four functionals, in PySCF, 3 runs (2 to 5 atoms): 8 to 66 s each on 4 vCPUs (AMD EPYC).", "ωB97X-D3(BJ) relaxations and vibrations, and single points in four functionals, in PySCF (8 atoms): 169 s on 8 vCPUs (Intel Xeon).", "search for a reaction's path, with the learned potential OrbMol-v2, 2 runs (10 atoms): 233 to 358 s each on 16 vCPUs (AMD EPYC).", "ωB97X-D3(BJ) saddle search and vibrations, and single points in four functionals, in PySCF (10 atoms): 965 s on 8 vCPUs (Intel Xeon).", "CCSD(T) in a triple-zeta basis, and MP2 in that and a quadruple-zeta one, in PySCF, 2 runs (8 to 10 atoms): 251 to 807 s each on 8 vCPUs (AMD EPYC).", "CCSD(T) in a triple-zeta basis, and MP2 in that and a quadruple-zeta one, in PySCF, 3 runs (2 to 5 atoms): 4 to 63 s each on 4 vCPUs (AMD EPYC)."]}